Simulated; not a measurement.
{"formula": "Ra2US6", "space_group": "P4_2/nmc", "property": "orbital make-up of the electronic states", "method": {"name": "r²SCAN+rVV10, with Löwdin's projections of the states", "program": "our DFT code", "known_error": "In our tests on 61 crystals, our DFT code and VASP agreed within 0.05 eV on a centre and 1 point on a share nine times in ten, but another choice of orbitals often changes a share by 10 to 60% of itself, and typically moves a centre by 0.1 eV, or by 0.3 for an early metal's d and 0.7 for a metal's p."}, "notes": ["Our DFT code projects the states on free atoms' orbitals, made orthogonal by Löwdin's method, and our own script averages over energy, so counts and shares are approximate.", "A shell's centre is the mean energy of the middle 80% of its filled states, over all its element's atoms, and its marks are the means around their 10% and 90% points. Its count includes its share of the bonds, so a formally empty shell has one too.", "Energies are from the valence-band top, and states are counted down to −12 eV, or −17 for U 6d and S 3p. A shell may have gaps between its marks, so its centre is a mean and needn't be a level. Weight in a distant band can pull a mark far out, and the centre too.", "In reality the 5f states of U are much changed by spin–orbit coupling and by correlation, which are left out, so their figures are only a rough guide.", "The shares of the highest filled and the lowest empty state are means over any states that are degenerate with them. Those within 0.3 eV can differ, since a flatter band nearby can outweigh that state.", "The rest of the states lies in shells that aren't named, such as most elements' outer s, or in no orbital, as between the atoms. Most metals' empty p shells aren't projected on, so their neighbours' counts and shares take in part of that weight.", "The empty d shell of Ra is projected on for the shares, and not for the counts.", "The d shells of Ra and U are wide enough to take in part of the neighbours' states, so their weight in the filled states can be too high.", "The remaining notes are on the crystal's structure and ground state.", "Nearly all the compounds of Ra from which the hull is built are copies of like elements' compounds, so a missing competing phase is likelier than usual.", "A partly filled 5f shell has several states in r²SCAN, and a calculation can end in one that is up to 0.1 eV per atom above the lowest, with another gap and another ranking of the magnetic orders.", "The ground state's moments on uranium are the spins alone, without the orbital moments that spin–orbit coupling brings. The real moments on uranium, and their order, may be quite different, or they may vanish.", "r²SCAN puts the filled 5f levels of uranium too high and the empty ones too low, so the real gap may be much wider than r²SCAN's.", "With spin–orbit coupling a gap in r²SCAN+rVV10 is usually too narrow, so it needn't be nearer the real one than the gap without.", "r²SCAN+rVV10 can choose the wrong magnetic order, or give one to a crystal that really has none."], "caution": "The crystal's structure or ground state is in some doubt; see the notes after the results.", "values": {"filled_shells": {"U 6d": {"electrons_per_atom": 2.5, "centre_eV": null, "lower_mark_eV": null, "upper_mark_eV": -2.2}, "U 5f": {"electrons_per_atom": 2.9, "centre_eV": -0.93, "lower_mark_eV": -2.8, "upper_mark_eV": -0.1}, "S 3p": {"electrons_per_atom": 4.7, "centre_eV": -3.26, "lower_mark_eV": -6.2, "upper_mark_eV": -1.4}}, "shares_within_0.3_eV_of_the_valence_band_top_percent": {"U 5f": 83, "S 3p": 13, "Ra 6d": 2, "U 6d": 1, "the rest": 1}, "shares_within_0.3_eV_of_the_conduction_band_bottom_percent": {"U 5f": 83, "S 3p": 10, "Ra 6d": 3, "U 6d": 2, "the rest": 2}, "shares_of_the_highest_filled_state_percent": {"U 5f": 75, "S 3p": 20, "U 6d": 2, "Ra 6d": 2, "the rest": 1}, "shares_of_the_lowest_empty_state_percent": {"U 5f": 90, "U 6d": 4, "S 3p": 3, "Ra 6d": 2, "the rest": 1}, "other_spins_edge_below_the_valence_band_top_eV": 0.95, "other_spins_edge_above_the_conduction_band_bottom_eV": 0.26, "top_and_bottom_have_opposite_spins": false}, "structure": {"origin_choice": 2, "cell": {"a": 5.53, "c": 15.978}, "sites": [["Ra", "4c", 0.75, 0.25, 0.1163], ["U", "2a", 0.75, 0.25, 0.75], ["S", "4d", 0.25, 0.25, 0.2299], ["S", "8g", 0.25, 0.5623, 0.4143]], "relaxed_in": "r²SCAN+rVV10", "starting_structure": "a guess, made by putting other elements into another crystal's structure, with its cell estimated from like compounds, by learned potentials and a fit to DFT's volumes"}, "ground_state": {"method": "r²SCAN+rVV10", "program": "our DFT code", "energy_above_hull_meV_per_atom": 0, "magnetic_order": "ferromagnetic", "kind_of_order_is_decided_in_this_method": false}, "notes_on_the_results": {"notes": ["Part of U 6d lies far down, among the s bands, which pull its lower mark down to −13.3 eV, and can pull its centre too, which comes out at −5.29 eV, so neither is given as a value.", "The remaining notes are on the crystal's structure and ground state.", "The magnetic order is undecided, since the lowest states are too close to rank with confidence.", "A distortion to a lower symmetry strains the crystal by up to 0.6% and shifts atoms by up to 0.02 Å, which is averaged out in the structure that is given."]}, "run_times": {"this_property": ["Our DFT code, r²SCAN+rVV10 single point with density of states, 2 runs (18 atoms, 108 k-points, 400-point k-mesh for the density of states, spin-polarised): 3.9 to 4.3 min each on 16 vCPUs (Intel Xeon).", "Of these, the runs added for the analysis of the shells (methods run: r²SCAN+rVV10) used 63 vCPU-minutes.", "Of these, the runs added for the analysis of the band edges (methods run: r²SCAN+rVV10) used 70 vCPU-minutes.", "A calculation may also rest on runs that weren't added for it."]}}